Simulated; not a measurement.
{"material": "Pmc2₁ AlInN₂(010) [wurtzite (10-10)] on C2/m Ga₂O₃(100)", "family": "junctions of semiconductors and insulators", "design": {"substrate": "Ga2O3", "film": "AlInN2", "fit": 1}, "method": "One abrupt interface between two stoichiometric slabs in vacuum, at 0 K, with the film strained to the substrate. Indices are on the axes of each space group's standard setting. Each crystal was relaxed beforehand in r²SCAN+rVV10 in VASP. The learned potential PET-MAD ranked its faces and endings, and with D3 chose the arrangement, and but for magnetic metals and some other magnets set the film's thinning and inner displacements and each slab's far face, which DFT holds as they are. r²SCAN+rVV10 in our DFT code (PAW, 480 eV, dipole correction) relaxed up to 6 Å on each side of the interface, and the same atoms of each slab alone, for up to three pairs of endings. The values are those of the pair with the highest work of separation less the cost of its two cuts, which is the potential's less what the bare slabs gain in DFT. Band edges are those of the unstrained bulk crystals in HSE06, plus any spin–orbit shift from r²SCAN in VASP, lined up by the atoms' potentials in each slab's middle, and followed to the interface along any field there.", "check_against_measurements": {"summary": "The valence offsets were compared with published measurements on 103 pairs, whatever face was measured, and the conduction offsets on 40, many of them derived from measured gaps. They were 0.91 and 0.93 eV off (root mean square). Half of the valence offsets were within 0.38 eV, but 19 missed by over 1 eV, and the worst by 3.9 eV. Sorted afterwards, those with a face that is said to be made neutral by a partly filled plane, or with a warning of a field, did no better than predicting no change, and those with a gap of over 6 eV were about 1.2 eV off. The work and the dipole are unchecked. About a fifth of the library was added after this comparison: most of its magnets, ordered alloys and semimetals, every crystal of over 24 atoms, and those with Pr, Nd or a noble gas.", "properties": {"valence offset": {"bar": "missed, with a mean error in a change of 0.92 eV, against a bar of 0.35 and 1.76 for predicting no change", "least_change_taken_as_resolved": "0.95 eV"}, "conduction offset": {"bar": "missed, with a mean error in a change of 0.70 eV, against a bar of 0.35 and 1.42 for predicting no change", "least_change_taken_as_resolved": "0.95 eV"}}}, "known_limit": "Our DFT code often warns that a k-mesh, which is shifted off Γ, lacks the crystal's symmetry. For 107 bulk crystals with that warning, the HSE06 gaps were within 0.1 eV of VASP's. Its effect on the slabs is untested.", "warnings": ["Under this face, AlInN₂'s ordered cell has planes with unlike shares of In and Al, where a random alloy's are alike. So its bare levels and the values belong to this ordering and ending, and needn't be the alloy's.", "AlInN₂ is a small ordered cell, which stands for a crystal whose mixed atoms are usually disordered. Its gap and band edges may differ from a random one's by a few tenths of an eV.", "Nothing tests how far the two crystals would react in time, or whether this interface could be grown. Other faces, endings or oxygen contents can give very different values."], "substrate": {"formula": "Ga2O3", "space_group": "C2/m", "lattice_lengths_A": [12.235, 3.04, 5.807], "face": "(100)", "cells_in_the_ending": 1, "outer_planes_before_relaxing": "GaO₂, Ga at 1.0 Å, O₂ at 2.1 Å", "on_the_relaxed_bare_face": "each element's outermost atom lies at a depth of 0.0 Å for O and 0.3 Å for Ga", "hse06_gap_eV": 4.17, "r2scan_rvv10_gap_without_spin_orbit_coupling_eV": 2.97, "spin_orbit_coupling_included": true, "bare_ionisation_energy_eV": 8.13, "bare_electron_affinity_eV": 3.97}, "film": {"formula": "AlInN2", "space_group": "Pmc2_1", "lattice_lengths_A": [3.288, 5.762, 5.368], "face": "(010)", "cells_in_the_ending": 1, "outer_planes_before_relaxing": "InN, AlN at 1.0 Å, AlN at 2.7 Å", "on_the_relaxed_bare_face": "each element's outermost atom lies at a depth of 0.0 Å for N, 0.1 Å for In and 0.8 Å for Al", "note": "The lattice lengths are the unstrained crystal's, and the bare levels the strained film's.", "hse06_gap_eV": 2.51, "r2scan_rvv10_gap_without_spin_orbit_coupling_eV": 1.75, "spin_orbit_coupling_included": true, "bare_ionisation_energy_eV": 6.09, "bare_electron_affinity_eV": 3.57}, "fit": "2 cells of AlInN₂(010) on 2 of Ga₂O₃(100), with [101] along [010], in 35.3 Å² and 144 atoms; the film is strained by +4.4% and −4.2% in the plane and +0.1% along its normal", "values": {"valence_offset_eV": 1.78, "conduction_offset_eV": 0.13, "work_of_separation_J_per_m2": 1.58, "shortest_distance_across_A": 1.97, "interface_dipole_eV": -0.26, "alignment": "between types I and II, as the two conduction edges are nearly level"}, "standard_errors": {}, "definitions": {"valence_offset_eV": "The film's valence edge less the substrate's.", "conduction_offset_eV": "The film's conduction edge less the substrate's.", "work_of_separation_J_per_m2": "The energy to part the interface into two relaxed slabs, with the film still strained.", "shortest_distance_across_A": "The shortest distance between an atom of the substrate and one of the film.", "interface_dipole_eV": "How far joining raises the film's levels against the substrate's, from where a common vacuum level puts them."}, "search": ["the learned potential PET-MAD, with D3's dispersion, relaxed 32 placings, and has a work of separation of 1.49 J/m² for this one", "Ga₂O₃ ends, before relaxing and in one cell of its face, in GaO₂, Ga at 1.0 Å, O₂ at 2.1 Å", "AlInN₂ ends, before relaxing and in one cell of its face, in InN, AlN at 1.0 Å, AlN at 2.7 Å", "AlInN₂'s indices are on its ordered cell's axes, and its (010) is the (10-10) face of its parent wurtzite"], "other_endings": [], "bonding": "shortest distance across 1.97 Å (N–Ga, the film's atom first); contacts within 1.17 times their covalent radii and 0.7 Å of both atoms' shortest: N–Ga 2.8 per nm² at 1.97 Å, In–O 5.7 per nm² at 2.18–2.29 Å", "structure": {"cell_A": [[-6.079, 0.0, 0.0], [-3.04, -5.807, 0.0], [0.0, 0.0, 60.48]], "symbols": "O O Ga Ga O O Ga Ga O O O O Ga Ga O O Ga Ga O O O O Ga Ga O O Ga Ga O O O O Ga Ga O O Ga Ga O O O O Ga Ga O O Ga Ga O O O O Ga Ga O O Ga Ga O O O O Ga Ga O O Ga Ga O O O O Ga Ga O O Ga Ga O O In N Al N N Al N In In N Al N N Al N In In N Al N N Al N In In N Al N N Al N In In N Al N N Al N In In N Al N N Al N In In N Al N N Al N In In N Al N N Al N In", "substrate_atoms": 80, "positions_from_the_learned_potential_A": [[-4.56, -4.59, 7.82], [-4.56, -1.28, 7.84], [-6.08, -0.03, 8.1], [-4.56, -2.94, 8.7], [-6.08, -2.95, 9.76], [-3.04, -0.01, 9.99], [-4.56, -0.04, 11.0], [-3.04, -2.85, 11.71], [-4.56, -1.65, 11.84], [-4.56, -4.23, 11.91], [-6.08, -3.06, 13.73], [-3.04, -5.67, 13.82], [-4.56, -4.45, 13.9], [-6.08, -1.47, 14.71], [-4.56, -1.51, 15.75], [-4.56, -4.32, 15.83], [-6.08, -4.36, 16.87], [-4.56, -1.38, 17.68], [-6.08, -0.16, 17.76], [-6.08, -2.77, 17.85], [-4.56, -1.6, 19.67], [-4.56, -4.21, 19.76], [-6.08, -3.0, 19.84], [-4.56, -0.01, 20.65], [-6.08, -0.05, 21.69], [-6.08, -2.86, 21.77], [-4.56, -2.91, 22.81], [-3.04, -5.73, 23.62], [-4.56, -4.51, 23.7], [-4.56, -1.31, 23.79], [-6.06, -0.14, 25.63], [-3.02, -2.73, 25.67], [-4.56, -1.55, 25.78], [-6.15, -4.36, 26.54], [-4.56, -4.38, 27.43], [-4.54, -1.42, 27.74], [-6.08, -1.47, 28.7], [-4.56, -4.39, 29.25], [-5.92, -2.98, 29.81], [-6.04, -5.53, 29.59], [-7.6, -4.59, 7.82], [-1.52, -1.28, 7.84], [-3.04, -0.03, 8.1], [-7.6, -2.94, 8.7], [-3.04, -2.95, 9.76], [-6.08, -0.01, 9.99], [-1.52, -0.04, 11.0], [-6.08, -2.85, 11.71], [-1.52, -1.65, 11.84], [-7.6, -4.23, 11.91], [-3.04, -3.06, 13.73], [-6.08, -5.67, 13.82], [-7.6, -4.45, 13.9], [-3.04, -1.47, 14.71], [-1.52, -1.51, 15.75], [-7.6, -4.32, 15.83], [-3.04, -4.36, 16.87], [-1.52, -1.38, 17.68], [-3.04, -0.16, 17.76], [-3.04, -2.77, 17.85], [-1.52, -1.6, 19.67], [-7.6, -4.21, 19.76], [-3.04, -3.0, 19.84], [-1.52, -0.01, 20.65], [-3.04, -0.05, 21.69], [-3.04, -2.86, 21.77], [-7.6, -2.91, 22.81], [-6.08, -5.73, 23.62], [-7.6, -4.51, 23.7], [-1.52, -1.31, 23.79], [-3.06, -0.15, 25.62], [-6.1, -2.72, 25.72], [-1.53, -1.51, 25.78], [-2.96, -4.33, 26.54], [-7.59, -4.35, 27.69], [-1.55, -1.45, 27.76], [-3.05, -1.44, 28.87], [-7.57, -4.31, 29.79], [-3.11, -3.17, 29.57], [-3.18, -5.73, 29.75], [-2.48, -1.17, 52.5], [-0.8, -0.01, 52.66], [-5.69, -1.22, 51.87], [-4.12, -0.19, 51.63], [-6.41, -1.64, 50.11], [-1.9, -2.67, 49.89], [-7.7, -4.38, 49.07], [-3.43, -5.62, 49.01], [-2.66, -1.25, 46.99], [-0.85, -0.02, 46.91], [-5.71, -1.21, 46.04], [-4.13, -0.2, 45.88], [-6.4, -1.65, 44.34], [-1.91, -2.66, 44.19], [-7.69, -4.37, 43.32], [-3.42, -5.61, 43.24], [-2.66, -1.25, 41.22], [-0.85, -0.02, 41.14], [-5.71, -1.21, 40.27], [-4.13, -0.2, 40.11], [-6.4, -1.65, 38.58], [-1.91, -2.66, 38.42], [-7.69, -4.37, 37.55], [-3.42, -5.61, 37.47], [-2.68, -1.26, 35.43], [-0.86, -0.03, 35.38], [-5.7, -1.22, 34.55], [-4.14, -0.16, 34.35], [-6.41, -1.69, 32.87], [-1.93, -2.67, 32.63], [-7.69, -4.38, 31.76], [-3.35, -5.63, 31.92], [-7.04, -4.08, 52.5], [-5.36, -2.91, 52.66], [-4.17, -4.13, 51.87], [-2.6, -3.1, 51.63], [-4.89, -4.55, 50.11], [-6.46, -5.57, 49.89], [-3.14, -1.48, 49.07], [-4.95, -2.71, 49.01], [-7.22, -4.15, 46.99], [-5.41, -2.92, 46.91], [-4.19, -4.12, 46.04], [-2.61, -3.1, 45.88], [-4.88, -4.55, 44.34], [-6.47, -5.57, 44.19], [-3.13, -1.47, 43.32], [-4.94, -2.7, 43.24], [-7.22, -4.15, 41.22], [-5.41, -2.92, 41.14], [-4.19, -4.12, 40.27], [-2.61, -3.1, 40.11], [-4.88, -4.55, 38.58], [-6.47, -5.57, 38.42], [-3.13, -1.47, 37.55], [-4.94, -2.7, 37.47], [-7.22, -4.15, 35.46], [-5.4, -2.93, 35.39], [-4.19, -4.11, 34.53], [-2.6, -3.12, 34.36], [-4.89, -4.52, 32.8], [-6.46, -5.57, 32.61], [-3.13, -1.46, 31.89], [-4.85, -2.63, 31.8]], "relaxed_positions_A": [[-4.56, -4.59, 7.82], [-4.56, -1.28, 7.84], [-6.08, -0.03, 8.1], [-4.56, -2.94, 8.7], [-6.08, -2.95, 9.76], [-3.04, -0.01, 9.99], [-4.56, -0.04, 11.0], [-3.04, -2.85, 11.71], [-4.56, -1.65, 11.84], [-4.56, -4.23, 11.91], [-6.08, -3.06, 13.73], [-3.04, -5.67, 13.82], [-4.56, -4.45, 13.9], [-6.08, -1.47, 14.71], [-4.56, -1.51, 15.75], [-4.56, -4.32, 15.83], [-6.08, -4.36, 16.87], [-4.56, -1.38, 17.68], [-6.08, -0.16, 17.76], [-6.08, -2.77, 17.85], [-4.56, -1.6, 19.67], [-4.56, -4.21, 19.76], [-6.08, -3.0, 19.84], [-4.56, -0.01, 20.65], [-6.08, -0.05, 21.69], [-6.08, -2.86, 21.77], [-4.56, -2.91, 22.81], [-3.04, -5.73, 23.62], [-4.56, -4.51, 23.7], [-4.56, -1.31, 23.79], [-6.06, -0.14, 25.62], [-3.02, -2.72, 25.66], [-4.55, -1.54, 25.79], [-6.15, -4.36, 26.53], [-4.55, -4.38, 27.42], [-4.53, -1.42, 27.74], [-6.08, -1.46, 28.69], [-4.56, -4.38, 29.23], [-5.91, -2.97, 29.79], [-6.04, -5.51, 29.55], [-7.6, -4.59, 7.82], [-1.52, -1.28, 7.84], [-3.04, -0.03, 8.1], [-7.6, -2.94, 8.7], [-3.04, -2.95, 9.76], [-6.08, -0.01, 9.99], [-1.52, -0.04, 11.0], [-6.08, -2.85, 11.71], [-1.52, -1.65, 11.84], [-7.6, -4.23, 11.91], [-3.04, -3.06, 13.73], [-6.08, -5.67, 13.82], [-7.6, -4.45, 13.9], [-3.04, -1.47, 14.71], [-1.52, -1.51, 15.75], [-7.6, -4.32, 15.83], [-3.04, -4.36, 16.87], [-1.52, -1.38, 17.68], [-3.04, -0.16, 17.76], [-3.04, -2.77, 17.85], [-1.52, -1.6, 19.67], [-7.6, -4.21, 19.76], [-3.04, -3.0, 19.84], [-1.52, -0.01, 20.65], [-3.04, -0.05, 21.69], [-3.04, -2.86, 21.77], [-7.6, -2.91, 22.81], [-6.08, -5.73, 23.62], [-7.6, -4.51, 23.7], [-1.52, -1.31, 23.79], [-3.06, -0.15, 25.6], [-6.1, -2.72, 25.71], [-1.53, -1.51, 25.8], [-2.96, -4.32, 26.54], [-7.59, -4.35, 27.66], [-1.55, -1.44, 27.75], [-3.04, -1.44, 28.89], [-7.56, -4.3, 29.78], [-3.1, -3.18, 29.53], [-3.18, -5.73, 29.74], [-2.49, -1.18, 52.49], [-0.82, -0.01, 52.66], [-5.7, -1.23, 51.87], [-4.13, -0.2, 51.63], [-6.42, -1.65, 50.11], [-1.91, -2.67, 49.89], [-7.71, -4.39, 49.07], [-3.44, -5.62, 49.01], [-2.67, -1.25, 46.98], [-0.86, -0.02, 46.9], [-5.72, -1.22, 46.03], [-4.14, -0.2, 45.88], [-6.41, -1.65, 44.34], [-1.92, -2.67, 44.19], [-7.7, -4.38, 43.32], [-3.43, -5.61, 43.24], [-2.67, -1.25, 41.21], [-0.86, -0.02, 41.13], [-5.72, -1.22, 40.26], [-4.14, -0.2, 40.11], [-6.41, -1.65, 38.57], [-1.92, -2.67, 38.42], [-7.7, -4.38, 37.55], [-3.43, -5.61, 37.47], [-2.68, -1.27, 35.42], [-0.88, -0.03, 35.37], [-5.72, -1.23, 34.54], [-4.15, -0.18, 34.33], [-6.43, -1.69, 32.86], [-1.95, -2.67, 32.61], [-7.69, -4.37, 31.74], [-3.35, -5.63, 31.91], [-7.05, -4.08, 52.49], [-5.38, -2.92, 52.66], [-4.18, -4.13, 51.87], [-2.61, -3.1, 51.63], [-4.9, -4.55, 50.11], [-6.47, -5.57, 49.89], [-3.15, -1.48, 49.07], [-4.96, -2.72, 49.01], [-7.23, -4.16, 46.98], [-5.42, -2.93, 46.9], [-4.2, -4.12, 46.03], [-2.62, -3.1, 45.88], [-4.9, -4.56, 44.34], [-6.48, -5.57, 44.19], [-3.14, -1.47, 43.32], [-4.95, -2.71, 43.24], [-7.23, -4.16, 41.21], [-5.42, -2.93, 41.13], [-4.2, -4.12, 40.26], [-2.62, -3.1, 40.11], [-4.9, -4.56, 38.57], [-6.48, -5.57, 38.42], [-3.14, -1.47, 37.55], [-4.95, -2.71, 37.47], [-7.23, -4.17, 35.44], [-5.42, -2.93, 35.38], [-4.21, -4.12, 34.52], [-2.62, -3.12, 34.34], [-4.9, -4.54, 32.79], [-6.47, -5.59, 32.58], [-3.13, -1.47, 31.8], [-4.86, -2.64, 31.8]], "largest_force_eV_per_A": 0.044}, "run_times": ["structure search with the learned potential PET-MAD and D3 (144 atoms): 215 s on 16 vCPUs (Intel Xeon).", "r²SCAN+rVV10 potentials and edges of a bulk crystal in our DFT code, 2 runs (8 to 10 atoms): 5 to 6 s each on 16 vCPUs (AMD EPYC).", "HSE06 band edges of a bulk crystal in our DFT code, 2 runs (8 to 10 atoms): 9 to 10 s each on 16 vCPUs (AMD EPYC).", "r²SCAN+rVV10 relaxation of a slab in our DFT code, 3 runs (64 to 144 atoms): 39 to 367 s each on 16 vCPUs (AMD EPYC).", "r²SCAN+rVV10 single point of a slab in our DFT code, 3 runs (64 to 144 atoms): 40 to 164 s each on 16 vCPUs (AMD EPYC, Intel Xeon)."]}